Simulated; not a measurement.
{"subject": "A substitution in water: the Si–O bond of Si(CH₃)₃–OH, attacked in water by H₃O⁺ (hydrolysis), with 3 further water molecules", "context": "The cluster is a free molecule that stands for one site of a low-k organosilicate, with no lattice to hold it. The etchant is met in acid baths. Clusters and etchants are crossed systematically, so this needn't be a workable etch, and one step's rate isn't a film's etch rate.", "cluster_smiles": "C[Si:1](C)(C)[OH:2]", "etchant_smiles": "[OH3+:3]", "numbered_atoms": "1 is the centre, 2 leaves it, and 3 or an atom like it attacks. Protons on N, O, S and halogens are free to move, so the names are of the starting forms.", "total_charge": 1, "method": {"search": "A learned potential (OrbMol-v2), with a correction for the solvent that we fitted to DFT, searched at random for the complexes, intermediates and saddles, with protons passing directly or by way of the other molecules. It kept only paths on which the named etchant breaks the named bond, though a water may bind the centre too, and which leave the cluster's other bonds whole. So an attack by another of the molecules, on another bond or on a capping group may be faster. Most of that search ran on a quicker network that we taught to copy the potential, which then refined the lowest. All structures are closed shells, so no path by way of radicals, or of the solid's own electrons and holes, was searched.", "structures_and_vibrations": "B3LYP-D4 in PySCF, in a C-PCM continuum of water with SMD's radii (but at least 2 Å for metals), then converged the lowest candidates, followed each saddle downhill to both its ends by relaxations in short steps, and gave the vibrations, by differences of its forces. Its basis is def2-SVP on H to F, and def2-TZVP on heavier atoms without the main groups' f functions, with diffuse functions on N, chalcogens and halogens. Every structure, vibration and energy here is from DFT or beyond. ", "energies": "Final energies are single points by PySCF, in the def2-TZVPD basis with density fitting, in SMD's continuum of water at 25 °C, with SMD18's radii for Br and I and at least 2 Å for each metal. Elements past Kr have def2's scalar-relativistic core potentials, and there is no other relativity, no spin–orbit coupling and no counterpoise correction. The second continuum is C-PCM, with 1.2 times the van der Waals radii (1.32 Å for H, and at least 2.4 Å for metals) and no surface tensions. The values in a vacuum are on the same structures. There most ions with two or more negative charges don't bind their last electrons, which only the basis holds in. CCSD(T) is a composite estimate of its basis limit in a vacuum, with ωB97M-V's solvation energy added: Hartree–Fock in quadruple zeta, MP2's correlation extrapolated from triple and quadruple zeta (both by PySCF), and Psi4's DLPNO-CCSD(T) less its local MP2 in triple zeta, with its normal cut-offs, but for a tight one on pairs and looser ones on triples. The bases are jun-cc-pV(n+d)Z for H, B to F and Al to Cl, cc-pwCVnZ for the d block, and aug-cc-pwCVnZ less its highest diffuse shell for the heavier p block, with core potentials from Cu on. The d block's outer cores and the heavier p block's d shells are correlated, and other cores are frozen. On 14 small reactions of ours, the local approximation was 0.014 eV (0.6% of their mean size) from canonical CCSD(T) on average, and at most 0.04 eV (3%), and bound every complex a little too weakly.", "charges_and_bond_orders": "Charges, Wiberg's bond orders (both in intrinsic atomic orbitals) and frontier levels are ωB97M-V's in SMD. Atoms are numbered by their lines in that point's own structure, and angles are in degrees.", "free_energies": "A free energy adds to each method's energy the zero-point and thermal terms of a rigid rotor and harmonic oscillator, with Grimme's free-rotor entropy for soft modes, at 1 mol/L. Each state is the lowest arrangement that was found for it, with no symmetry number or entropy of conformers, so values are for one bond. Changes of conformer and of hydrogen bonds, the moves of protons away from an intermediate's centre or within the reactants' and products' complexes, and a metal's uptake of water are all taken to be fast.", "barriers_and_rates": "The barrier is the largest rise in free energy along the path, from the separate reactants, their complex, or any intermediate that is reached before that rise's top. B3LYP-D4, with estimated thermal terms, judges which minima off the path are so reached. But where such a minimum seemed deep enough to raise the barrier, and its way in lay within about 30 kJ/mol of that top, ωB97M-V at 25 °C settles it for all methods. Every method's barrier is along the path that is lowest by ωB97M-V, which needn't be its own lowest. Rates are Eyring's, with no tunnelling or recrossing. The continuum is that of pure water at 25 °C at every temperature, which is a rough stand-in for a hot or concentrated bath, and its own entropy is counted in the energy. Bringing molecules together costs a gas's entropy here, so a barrier from the separate reactants probably grows too fast with temperature, by roughly 15 kJ/mol in 100 K, and these rates give no reliable activation energy."}, "known_errors": "These calculations missed their check against measurements, in every method. On 31 measured rates of molecules in water, ωB97M-V's barriers are 13 kJ/mol (17%) off on average, which is over a hundredfold in rate. It orders 49 of 53 clearly different pairs of molecules' rates rightly, but its differences are about as far off as the measured ones are large. Against 19 etch rates of Si, Ge and their compounds, each taken as one site's barrier, it's 27 kJ/mol (30%) off, and orders only 16 of 21 clear pairs rightly, so it doesn't predict selectivities. Its 22 activation energies are 30 kJ/mol (51%) too low on average. No molecule tested an oxidation, fluoride's attack on Si, or any bond of Si or Ge but Si–O, and nothing tested HfO₂, ZrO₂, a low-k film or any III–V compound but AlN. For Si–O bonds, ωB97M-V's barriers are 13 kJ/mol (19%) too high on average for four methylsiloxanes with H₃O⁺ and OH⁻, but 30 (30%) too low against six etch rates of silica. H₃O⁺ has to stay beside the bond, and one of its own few waters attacks, so its barrier is probably higher than in a bath. Water's own path also runs in such a bath, so a barrier above water's doesn't mean that this etchant slows the step. In our own tests, three new searches in place of the one, with an earlier and less thorough way of following them up, moved 102 barriers by 4 kJ/mol (6%) on average, 13 of them by over 10, and by at most 26. Converging and vibrating the structures again in a triple-zeta basis on every atom moved 21 smaller cases' barriers by 1.2 kJ/mol (1.4%) on average, and by at most 4. The forces leave out the grid's response. Adding it, on a finer grid, moved 34 structures' free energies by 0.3 kJ/mol on average (0.4% of a typical barrier), and by at most 3.", "separate_reactants": {"about": "The zero of every level is the cluster alone at 1 mol/L, and the etchant together with its waters at 1 mol/L, each in the continuum.", "cluster": {"centre": "Si2", "centre's_charge": 1.61, "centre's_neighbours": [{"atoms": "Si2–O5", "group": "OH, which leaves", "length_ang": 1.684, "bond_order": 0.73, "charge": -0.92, "hydrogen_bonds_accepted": 0}, {"atoms": "Si2–C1", "group": "CH₃", "length_ang": 1.867, "bond_order": 0.82, "charge": -0.92, "angle_from_the_leaving_atom": 109}, {"atoms": "Si2–C3", "group": "CH₃", "length_ang": 1.862, "bond_order": 0.84, "charge": -0.91, "angle_from_the_leaving_atom": 104}, {"atoms": "Si2–C4", "group": "CH₃", "length_ang": 1.867, "bond_order": 0.82, "charge": -0.92, "angle_from_the_leaving_atom": 109}], "highest_filled_eV": -10.185, "lowest_empty_eV": 0.965}, "etchant_with_its_waters": {"molecules": "H₃O⁺ + 3 H₂O", "highest_filled_eV": -12.24, "imaginary_modes_counted_as_real_per_cm": ["30i"]}}, "mechanism": "direct: no adduct of the new group was found to lie on the path", "lowest_path_found": [{"point": "the reactants' complex", "molecules": "SiC₃H₁₀O + H₃O⁺ + 3 H₂O", "energy_without_thermal_terms_by_ωB97M-V_kJ_per_mol": -34.9, "centre": "Si2", "centre's_charge": 1.6, "centre's_neighbours": [{"atoms": "Si2–O5", "group": "OH, which leaves", "length_ang": 1.704, "bond_order": 0.68, "charge": -0.85, "hydrogen_bonds_accepted": 1}, {"atoms": "Si2–C1", "group": "CH₃", "length_ang": 1.862, "bond_order": 0.84, "charge": -0.91, "angle_from_the_leaving_atom": 108}, {"atoms": "Si2–C3", "group": "CH₃", "length_ang": 1.859, "bond_order": 0.85, "charge": -0.9, "angle_from_the_leaving_atom": 104}, {"atoms": "Si2–C4", "group": "CH₃", "length_ang": 1.863, "bond_order": 0.83, "charge": -0.92, "angle_from_the_leaving_atom": 108}]}, {"point": "saddle 1", "what": "Between the two ends of its descents, Si2–O6 forms and Si2–O5 breaks.", "unstable_mode_per_cm": "72i", "that_mode_mostly_changes": ["Si2–O6"], "free_energy_at_25_C_kJ_per_mol": {"ωB97M-V": 66.8, "PBE0-D3(BJ)": 73.1, "r²SCAN-D4": 74.0, "LC-ωPBE-D3(BJ)": 70.8, "CCSD(T)": 71.1, "ωB97M-V in C-PCM": 68.6}, "energy_without_thermal_terms_by_ωB97M-V_kJ_per_mol": 19.7, "centre": "Si2", "centre's_charge": 1.55, "centre's_neighbours": [{"atoms": "Si2–O5", "group": "OH₂, which leaves", "length_ang": 1.834, "bond_order": 0.49, "charge": -0.69, "hydrogen_bonds_accepted": 0}, {"atoms": "Si2–C1", "group": "CH₃", "length_ang": 1.857, "bond_order": 0.87, "charge": -0.9, "angle_from_the_leaving_atom": 100}, {"atoms": "Si2–C3", "group": "CH₃", "length_ang": 1.856, "bond_order": 0.88, "charge": -0.89, "angle_from_the_leaving_atom": 96}, {"atoms": "Si2–C4", "group": "CH₃", "length_ang": 1.859, "bond_order": 0.88, "charge": -0.89, "angle_from_the_leaving_atom": 97}, {"atoms": "Si2–O6", "group": "OH₂", "length_ang": 2.736, "bond_order": 0.09, "charge": -0.81, "hydrogen_bonds_accepted": 0, "angle_from_the_leaving_atom": 176}]}, {"point": "the products' complex", "molecules": "SiC₃H₁₀O + H₃O⁺ + 3 H₂O", "free_energy_at_25_C_kJ_per_mol": {"ωB97M-V": 27.3, "PBE0-D3(BJ)": 20.9, "r²SCAN-D4": 22.6, "LC-ωPBE-D3(BJ)": 27.1, "CCSD(T)": 29.1, "ωB97M-V in C-PCM": 26.6}, "energy_without_thermal_terms_by_ωB97M-V_kJ_per_mol": -33.6, "centre": "Si2", "centre's_charge": 1.59, "centre's_neighbours": [{"atoms": "Si2–O5", "group": "OH₂, which leaves", "length_ang": 3.876, "bond_order": 0, "charge": -0.73, "hydrogen_bonds_accepted": 2}, {"atoms": "Si2–C1", "group": "CH₃", "length_ang": 1.86, "bond_order": 0.85, "charge": -0.91}, {"atoms": "Si2–C3", "group": "CH₃", "length_ang": 1.863, "bond_order": 0.84, "charge": -0.91}, {"atoms": "Si2–C4", "group": "CH₃", "length_ang": 1.865, "bond_order": 0.82, "charge": -0.91}, {"atoms": "Si2–O9", "group": "OH", "length_ang": 1.696, "bond_order": 0.69, "charge": -0.86, "hydrogen_bonds_accepted": 1}], "imaginary_modes_counted_as_real_per_cm": ["141i", "12i"]}], "barrier": {"at_25_C_kJ_per_mol": {"ωB97M-V": 66.8, "PBE0-D3(BJ)": 73.1, "r²SCAN-D4": 74.0, "LC-ωPBE-D3(BJ)": 70.8, "CCSD(T)": 71.1, "ωB97M-V in C-PCM": 68.6}, "range_over_the_methods_kJ_per_mol": 7.2, "that_range_as_percent_of_ωB97M-V's_barrier": 11, "by_ωB97M-V_it_runs": "from the separate reactants to saddle 1", "its_parts_by_ωB97M-V_kJ_per_mol": {"energy_in_a_vacuum": 7.1, "the_continuum": 12.6, "zero_point_energy": 4.2, "thermal_enthalpy": 4.7, "minus_T_times_entropy": 38.2}, "the_same_rise_by_the_structures'_B3LYP-D4_kJ_per_mol": 74.0}, "rates": [{"celsius": 25, "barrier_by_ωB97M-V_kJ_per_mol": 66.8, "log10_of_the_rate_per_second_with_1_mol_per_L_of_etchant": {"ωB97M-V": 1.1, "PBE0-D3(BJ)": 0.0, "r²SCAN-D4": -0.2, "LC-ωPBE-D3(BJ)": 0.4, "CCSD(T)": 0.3, "ωB97M-V in C-PCM": 0.8}, "log10_of_the_dilute_rate_constant_from_the_separate_reactants_by_ωB97M-V_L_per_mol_s": 1.1}, {"celsius": 80, "barrier_by_ωB97M-V_kJ_per_mol": 74.7, "log10_of_the_rate_per_second_with_1_mol_per_L_of_etchant": {"ωB97M-V": 1.8, "PBE0-D3(BJ)": 0.9, "r²SCAN-D4": 0.8, "LC-ωPBE-D3(BJ)": 1.2, "CCSD(T)": 1.2, "ωB97M-V in C-PCM": 1.6}}, {"celsius": 160, "barrier_by_ωB97M-V_kJ_per_mol": 86.0, "log10_of_the_rate_per_second_with_1_mol_per_L_of_etchant": {"ωB97M-V": 2.6, "PBE0-D3(BJ)": 1.8, "r²SCAN-D4": 1.7, "LC-ωPBE-D3(BJ)": 2.1, "CCSD(T)": 2.1, "ωB97M-V in C-PCM": 2.4}}], "starts_in_the_search": 11546, "doubts": ["Some of these results are doubtful; see the notes after them."], "series": ["Si–OH, with OH or CH₃ on the centre, in which what changes is the number of CH₃ groups on the centre", "Si(CH₃)₃–OH with each etchant"], "structures_ang": {"the separate cluster": ["C 0.911 1.222 0.912", "Si -0.200 0.143 -0.131", "C 0.673 -0.459 -1.662", "C -0.860 -1.277 0.886", "O -1.486 1.062 -0.714", "H 0.367 1.624 1.784", "H 1.302 2.073 0.330", "H 1.771 0.643 1.290", "H 1.034 0.386 -2.272", "H 1.545 -1.077 -1.388", "H 0.004 -1.074 -2.286", "H -1.527 -1.919 0.288", "H -0.032 -1.901 1.262", "H -1.428 -0.909 1.757", "H -2.073 1.462 -0.056"], "the reactants' complex": ["C 1.511 2.599 -1.899", "Si 1.053 1.285 -0.663", "C 0.182 -0.161 -1.443", "C 2.530 0.747 0.338", "O -0.108 1.937 0.400", "O -1.410 -3.120 0.311", "O -0.172 -1.682 2.325", "O -3.111 -0.941 0.145", "O -1.612 0.362 1.764", "H 1.940 3.483 -1.397", "H 0.633 2.924 -2.480", "H 2.265 2.213 -2.605", "H 0.838 -0.639 -2.189", "H -0.083 -0.917 -0.688", "H -0.741 0.158 -1.953", "H 3.296 0.295 -0.315", "H 2.991 1.603 0.859", "H 2.241 -0.001 1.094", "H 0.122 2.747 0.884", "H -1.789 -3.986 0.531", "H -0.509 -2.289 1.622", "H -0.867 -3.274 -0.480", "H 0.764 -1.537 2.116", "H -0.991 -0.409 2.051", "H -2.572 -1.767 0.092", "H -2.258 -0.077 1.093", "H -1.032 1.022 1.241", "H -3.113 -0.576 -0.754"], "saddle 1": ["C 0.070 1.884 -0.403", "Si -0.018 0.247 0.469", "C -1.686 -0.555 0.615", "C 1.519 -0.799 0.467", "O 0.090 0.799 2.215", "O -0.236 -0.738 -2.074", "O -0.031 -3.448 -1.370", "O 2.217 0.101 -3.165", "O -1.735 2.239 3.206", "H 1.023 2.384 -0.162", "H -0.003 1.778 -1.493", "H -0.751 2.535 -0.059", "H -2.102 -0.817 -0.366", "H -2.386 0.135 1.115", "H -1.617 -1.470 1.225", "H 1.914 -0.949 -0.546", "H 2.300 -0.309 1.072", "H 1.314 -1.786 0.911", "H 0.946 1.126 2.544", "H -0.166 -1.702 -1.901", "H -0.863 -3.942 -1.447", "H 0.614 -0.488 -2.497", "H -0.666 1.388 2.621", "H 0.154 -3.432 -0.418", "H 2.155 0.495 -4.049", "H 2.551 0.818 -2.603", "H -2.463 1.703 3.562", "H -2.144 2.804 2.530"], "the products' complex": ["C 0.532 2.422 0.918", "Si 1.106 1.025 -0.168", "C 2.953 1.026 -0.412", "C 0.213 1.007 -1.806", "O 0.747 -2.814 -0.566", "O -1.869 -3.039 0.346", "O -3.216 0.975 0.449", "O -1.675 -0.787 1.555", "O 0.680 -0.378 0.684", "H 0.761 3.393 0.448", "H -0.557 2.373 1.082", "H 1.031 2.393 1.900", "H 3.482 1.014 0.555", "H 3.274 0.145 -0.992", "H 3.269 1.928 -0.964", "H 0.461 1.906 -2.395", "H -0.879 0.985 -1.660", "H 0.497 0.123 -2.401", "H 1.405 -3.464 -0.269", "H -1.977 -3.813 0.921", "H -0.949 -3.095 -0.007", "H 0.817 -1.242 0.224", "H -3.269 1.784 0.983", "H -2.827 1.260 -0.395", "H -2.294 -0.100 1.126", "H -1.850 -1.702 1.118", "H -0.714 -0.553 1.259", "H 0.849 -2.774 -1.531"]}, "notes_on_the_results": {"doubts": ["For the products' complex: a further imaginary mode of 141i cm⁻¹ remained, though it was pushed along that mode and relaxed again."]}, "run_times": ["search by a learned potential (OrbMol-v2) plus a model of solvation (28 atoms): 962 s on 32 vCPUs (AMD EPYC).", "convergence of saddles, with the descents to their ends, by B3LYP-D4 in C-PCM water, in PySCF, 3 runs (28 atoms): 726 to 2,684 s each on 8 vCPUs (AMD EPYC).", "relaxation of the lowest candidates by B3LYP-D4 in C-PCM water, in PySCF, 5 runs (28 atoms): 112 to 743 s each on 8 vCPUs (AMD EPYC, Intel Xeon).", "vibrations by B3LYP-D4 in C-PCM water, in PySCF, 3 runs (28 atoms): 659 to 1,126 s each on 16 vCPUs (AMD EPYC, Intel Xeon).", "def2-TZVPD single points in PySCF, in four functionals in SMD water, and in ωB97M-V also in C-PCM and a vacuum, 8 runs (3 to 28 atoms): 18 to 841 s each on 4 vCPUs (AMD EPYC, Intel Xeon).", "search by a learned potential (OrbMol-v2) plus a model of solvation, 2 runs (13 to 15 atoms): 20 to 310 s each on 16 vCPUs (AMD EPYC, Intel Xeon).", "relaxation of the lowest candidates by B3LYP-D4 in C-PCM water, in PySCF, 3 runs (3 to 15 atoms): 17 to 107 s each on 4 vCPUs (AMD EPYC).", "vibrations by B3LYP-D4 in C-PCM water, in PySCF, 3 runs (3 to 15 atoms): 7 to 264 s each on 4 vCPUs (AMD EPYC, Intel Xeon).", "search by a learned potential (OrbMol-v2) plus a model of solvation (3 atoms): 10 s on 4 vCPUs (AMD EPYC)."]}